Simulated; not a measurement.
{"series": "Ideal strengths of rock-salt HfN", "what_changes": "the load", "about": "These values are gathered from the members' own records, and the series may have further members that aren't given here. A pair of members is compared in the methods that have both. The methods disagree on it if two put it in opposite orders, each by more than any stated margin, and it's otherwise too close to tell if one is within that margin. Signs are counted likewise. A percentage is null where the mean size is within the margin. Agreement between methods doesn't show that they're right.", "quantities": [{"quantity": "the peak stress, in GPa", "methods_and_checks": [{"for": ["tension along [1 0 0]", "tension along [1 1 0]", "tension along [1 1 1]"], "about": "The ideal strength is the first peak of the true stress against the engineering strain, along a path that keeps the cell's periodicity and the symmetry that the load leaves. It is an upper bound for a crystal with no defects, and real ones usually fail far below it. Each functional followed its own path in VASP 6.6.1 (a patched build). On the cases calculated so far, the main method missed its check against published measurements, most of them taken from abstracts or at second hand: the limit in tension should be at least the strength of the best whiskers, nanowires and sheets, and was 2.4 times that at the median of 31 axes. But it was over 10% below in 5, mostly fcc metals along [1 1 0], whose measurements are themselves doubtful. Over all, the order was right in 84% of the pairs whose measurements differ by over 30%."}, {"for": ["shear on (0 0 1) along [1 1 0]", "shear on (1 1 0) along [1 -1 0]", "shear on (1 1 1) along [1 1 -2]"], "about": "The ideal strength is the first peak of the true stress against the engineering strain, along a path that keeps the cell's periodicity and the symmetry that the load leaves. It is an upper bound for a crystal with no defects, and real ones usually fail far below it. Each functional followed its own path in VASP 6.6.1 (a patched build). On the cases calculated so far, the main method missed its check against published measurements, most of them taken from abstracts or at second hand: a crystal's lowest limit in shear differed from the stress at an indenter's first pop-in by 38% (1.9 GPa) at the median of 22 crystals, and was the higher in 12, and the order was right in 83% of the pairs whose measurements differ by over 30%."}], "members": [{"member": "tension along [1 0 0]", "note": "In r²SCAN the path becomes unstable at about 8.4% strain and 29.9 GPa, which is 96% of its highest stress, by a soft phonon at q = (1, 0, 0). Beyond that the crystal would leave this path. It may fail there, or turn into a less symmetric form that carries more, which wasn't followed.", "r2SCAN": 31.1, "PBEsol": 31.6, "RPBE": 25.0}, {"member": "tension along [1 1 0]", "note": "In r²SCAN the path becomes unstable at about 19.9% strain and 44.6 GPa, which is 93% of its highest stress, by a soft phonon at q = (0.5, -0.5, 0). Beyond that the crystal would leave this path. It may fail there, or turn into a less symmetric form that carries more, which wasn't followed.", "r2SCAN": 47.9, "PBEsol": 50.5, "RPBE": 41.1}, {"member": "tension along [1 1 1]", "note": "In r²SCAN the path becomes unstable at about 18.7% strain and 58.5 GPa, which is 58% of its highest stress, by a soft phonon at q = (0.5, 0.5, 0). Beyond that the crystal would leave this path. It may fail there, or turn into a less symmetric form that carries more, which wasn't followed.", "r2SCAN": 100.1, "PBEsol": 97.7, "RPBE": 86.1}, {"member": "shear on (0 0 1) along [1 1 0]", "r2SCAN": 30.8, "PBEsol": 31.1, "RPBE": 26.7}, {"member": "shear on (1 1 0) along [1 -1 0]", "note": "In r²SCAN the path becomes unstable at about 10.4% strain and 23.5 GPa, which is 86% of its highest stress, by a soft phonon at q = (1, 0, 0). Beyond that the crystal would leave this path. It may fail there, or turn into a less symmetric form that carries more, which wasn't followed.", "r2SCAN": 27.3, "PBEsol": 28.1, "RPBE": 22.2}, {"member": "shear on (1 1 1) along [1 1 -2]", "note": "In r²SCAN the path becomes unstable at about 24.6% strain and 37.3 GPa, which is 87% of its highest stress, by a soft phonon at q = (0.5, -0.5, 0). Beyond that the crystal would leave this path. It may fail there, or turn into a less symmetric form that carries more, which wasn't followed.", "r2SCAN": 42.7, "PBEsol": 45.3, "RPBE": 36.3}], "agreement": {"margin": 0.2, "all methods": {"on_each_member's_sign": {"agree": 6, "disagree": 0}, "on_each_pair's_order": {"agree": 14, "disagree": 1}}, "PBEsol against r2SCAN": {"on_each_member's_sign": {"agree": 6, "disagree": 0}, "on_each_pair's_order": {"agree": 15, "disagree": 0}, "mean_difference": 0.733, "mean_absolute_difference_as_percent_of_the_mean_size": 3.3, "mean_absolute_difference_in_changes_between_members_as_percent_of_their_mean_size": 7.5}, "RPBE against r2SCAN": {"on_each_member's_sign": {"agree": 6, "disagree": 0}, "on_each_pair's_order": {"agree": 14, "disagree": 1}, "mean_difference": -7.08, "mean_absolute_difference_as_percent_of_the_mean_size": 15.2, "mean_absolute_difference_in_changes_between_members_as_percent_of_their_mean_size": 12.9}}}, {"quantity": "the strain at the peak, in per cent", "methods_and_checks": [{"for": ["tension along [1 0 0]", "tension along [1 1 0]", "tension along [1 1 1]"], "about": "The ideal strength is the first peak of the true stress against the engineering strain, along a path that keeps the cell's periodicity and the symmetry that the load leaves. It is an upper bound for a crystal with no defects, and real ones usually fail far below it. Each functional followed its own path in VASP 6.6.1 (a patched build). On the cases calculated so far, the main method missed its check against published measurements, most of them taken from abstracts or at second hand: the limit in tension should be at least the strength of the best whiskers, nanowires and sheets, and was 2.4 times that at the median of 31 axes. But it was over 10% below in 5, mostly fcc metals along [1 1 0], whose measurements are themselves doubtful. Over all, the order was right in 84% of the pairs whose measurements differ by over 30%."}, {"for": ["shear on (0 0 1) along [1 1 0]", "shear on (1 1 0) along [1 -1 0]", "shear on (1 1 1) along [1 1 -2]"], "about": "The ideal strength is the first peak of the true stress against the engineering strain, along a path that keeps the cell's periodicity and the symmetry that the load leaves. It is an upper bound for a crystal with no defects, and real ones usually fail far below it. Each functional followed its own path in VASP 6.6.1 (a patched build). On the cases calculated so far, the main method missed its check against published measurements, most of them taken from abstracts or at second hand: a crystal's lowest limit in shear differed from the stress at an indenter's first pop-in by 38% (1.9 GPa) at the median of 22 crystals, and was the higher in 12, and the order was right in 83% of the pairs whose measurements differ by over 30%."}], "members": [{"member": "tension along [1 0 0]", "note": "In r²SCAN the path becomes unstable at about 8.4% strain and 29.9 GPa, which is 96% of its highest stress, by a soft phonon at q = (1, 0, 0). Beyond that the crystal would leave this path. It may fail there, or turn into a less symmetric form that carries more, which wasn't followed.", "r2SCAN": 11.0, "PBEsol": 10.0, "RPBE": 10.0}, {"member": "tension along [1 1 0]", "note": "In r²SCAN the path becomes unstable at about 19.9% strain and 44.6 GPa, which is 93% of its highest stress, by a soft phonon at q = (0.5, -0.5, 0). Beyond that the crystal would leave this path. It may fail there, or turn into a less symmetric form that carries more, which wasn't followed.", "r2SCAN": 35.0, "PBEsol": 35.0, "RPBE": 30.0}, {"member": "tension along [1 1 1]", "note": "In r²SCAN the path becomes unstable at about 18.7% strain and 58.5 GPa, which is 58% of its highest stress, by a soft phonon at q = (0.5, 0.5, 0). Beyond that the crystal would leave this path. It may fail there, or turn into a less symmetric form that carries more, which wasn't followed.", "r2SCAN": 42.5, "PBEsol": 42.5, "RPBE": 42.5}, {"member": "shear on (0 0 1) along [1 1 0]", "r2SCAN": 28.0, "PBEsol": 29.8, "RPBE": 28.0}, {"member": "shear on (1 1 0) along [1 -1 0]", "note": "In r²SCAN the path becomes unstable at about 10.4% strain and 23.5 GPa, which is 86% of its highest stress, by a soft phonon at q = (1, 0, 0). Beyond that the crystal would leave this path. It may fail there, or turn into a less symmetric form that carries more, which wasn't followed.", "r2SCAN": 16.2, "PBEsol": 16.3, "RPBE": 15.6}, {"member": "shear on (1 1 1) along [1 1 -2]", "note": "In r²SCAN the path becomes unstable at about 24.6% strain and 37.3 GPa, which is 87% of its highest stress, by a soft phonon at q = (0.5, -0.5, 0). Beyond that the crystal would leave this path. It may fail there, or turn into a less symmetric form that carries more, which wasn't followed.", "r2SCAN": 45.5, "PBEsol": 42.0, "RPBE": 38.5}], "agreement": {"margin": 2.0, "all methods": {"on_each_member's_sign": {"agree": 6, "disagree": 0}, "on_each_pair's_order": {"agree": 13, "disagree": 1, "too_close_to_tell": 1}}, "PBEsol against r2SCAN": {"on_each_member's_sign": {"agree": 6, "disagree": 0}, "on_each_pair's_order": {"agree": 14, "disagree": 0, "too_close_to_tell": 1}, "mean_difference": -0.433, "mean_absolute_difference_as_percent_of_the_mean_size": 3.6, "mean_absolute_difference_in_changes_between_members_as_percent_of_their_mean_size": 11.5}, "RPBE against r2SCAN": {"on_each_member's_sign": {"agree": 6, "disagree": 0}, "on_each_pair's_order": {"agree": 13, "disagree": 1, "too_close_to_tell": 1}, "mean_difference": -2.27, "mean_absolute_difference_as_percent_of_the_mean_size": 7.6, "mean_absolute_difference_in_changes_between_members_as_percent_of_their_mean_size": 19.5}}}]}